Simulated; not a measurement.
{"film": "amorphous In–Ga–Zn oxide (In:Ga:Zn = 5:1:6)", "defect": "one added Cl", "series": "Added Cl atoms in amorphous In–Ga–Zn oxide (In:Ga:Zn = 5:1:6), from site to site", "method": "Plane-wave PAW DFT in our DFT code, at the one k-point (¼, ¼, ¼) and at the film's own fixed lattice. r²SCAN found the structures, with the middle of a smooth cutoff at 330 eV in the searches and then at 540 eV. HSE06, DD-PBE0 and HISS are single points at those structures, at 510 eV. DD-PBE0 has 1/ε∞ = 0.256 of exact exchange, by the film's calculated ε∞, and HISS is a double range-separated hybrid. An even number of electrons was relaxed without spin, and then tested for a lower magnetic state in r²SCAN, but not in the hybrids. \"HSE06, relaxed\" is no single point, but has each structure converged again in HSE06. At each charge DFT relaxed starting structures about the site. Where a first round of those gave a form of the wanted sort, with an even number of electrons, a learned potential proposed more. The lowest form of that sort was taken, which needn't be the lowest in the cell. Where hops were searched, it then settled, step by step, into any lower minimum that it reaches with its charge kept, either over less than 0.2 eV or, if that minimum is no hop away, by a way no higher than its lowest hop. The film wasn't annealed about it. Only the ion Cl⁻ was searched, between the film's atoms or in the place of an O that it pushes out. The first starts lay within about 3.5 Å of the chosen O, and were followed wherever they relaxed to. A hop moves the defect by over 1.5 Å, or changes which anions are bonded to each other. It keeps its charge all the way, and in r²SCAN has a barrier back of at least 0.15 eV. Ways on which the charge leaves for a band weren't aimed at, and don't count. A move of under 2.5 Å counts only if the ion both loses a metal and gains one. Changing places with an O was hardly searched. A hop may only cross the void that it's in, and leaving that can take several times as much, so the lowest doesn't show how mobile it is. A hop's barrier is r²SCAN's highest saddle over the start, with no zero-point energy or correction for images. Where it has several, those within 0.1 eV of that one were tested too, and some lower ones, as where its prefactor is large. Its rate adds the waiting time over any of them that lengthens the wait by a quarter or more in some method. An untested one may still be the slowest. A rate is along that one way, and counts no time in any minimum but the start. A hop's end may fall further. A single hop may be undone, so these aren't the activation energies of diffusion. Climbing-image nudged elastic bands (NEBs) ran towards the likeliest neighbouring minima. A saddle was sought at each hump, and any that converged was relaxed down both sides, until saddles, or NEBs with no hump, joined the two ends, or a few rounds had run. The lowest hops found are given, with each sort of end in turn. Rates are from harmonic transition-state theory with quantum modes and no thermal expansion, times Skodje and Truhlar's tunnelling factor for a parabolic barrier. A prefactor is one saddle's rate divided by exp(−barrier/kT), so it includes the zero-point energy, which the barrier leaves out. Every method's rate has r²SCAN's prefactor, in which any other mode within 15 cm⁻¹ of zero counts as 15. The modes are the whole cell's, at the lower cutoff. Structures and charges are r²SCAN's. A way that was still unjoined after a few rounds of NEBs was dropped, unless those put it under every joined hop, in which case more were run. In, Ga and Zn count as bonded to O, F or N within 2.65, 2.35 and 2.5 Å, and to Cl within 0.35 more. Two anions are bonded within 2.1 Å, or 2.3 with Cl. A metal's count of O leaves out an added O₂. Its bond to O is broken or made if it passes that length by 0.15 Å on both sides.", "film's_making": "The film is modelled by 7 cubic, periodic and stoichiometric cells of 162 atoms, with no surface and no hydrogen of their own. A learned potential cooled each from a melt, at 10 K/ps from 1,900 to 700 K, at no pressure. 1 more of this film's cells was dropped for beginning to crystallise. r²SCAN relaxed the cells to zero pressure, though a cube keeps a shear stress of about 1 GPa, and aged them: it put a vacancy (neutral, and +2) or a proton at each O, or a hydride beside each metal atom, relaxed, undid that and relaxed again, and kept any form that was over 0.04 eV lower with no O–O or metal–metal bond. A wider search can still find lower ones. A sputtered or ALD film isn't made so, and its structure may differ.", "known_errors": "At 14 sites of seven such defects in two compositions, r²SCAN's search was repeated with about twice the starts and paths. Two, of F and Cl in an O's place, found lower starts and hadn't ended. Of the others' 14 lowest barriers, eight stayed within 0.05 eV, and six fell, by 3 to 23%, so a lower hop is often missed. Converged again in cells four times as large, in r²SCAN at the lower cutoff, 13 barriers moved by 0.06 eV (root mean square; 4% of their mean), and one of them by about 20%. Another, which moves 26 atoms, didn't converge there. At the same structures, 94 r²SCAN barriers, none of them O₂'s, differed in VASP by 0.05 eV (root mean square; 4% of their mean), and the oxide ion's by 9%. Against the RPA at the same structures, 131 barriers of F, Cl, N₂ and the oxide ion differed by 8% in r²SCAN, 4% in HSE06, 5% in DD-PBE0 and 14% in HISS (root mean squares, over their mean of 1.3 eV). These defects' prefactors weren't tested, and nor was the harmonic approximation.", "lab_check": "We know of no measured barrier or rate that is surely this defect's, so these values are unchecked.", "cell": {"atoms": "In30 Ga6 Zn36 O90", "side_Å": 12.78, "film's_density_g/cm³": 6.14}, "site": "cell 5, site 76, an O that was chosen at random, apart from its cell's others", "charges": [{"charge": "−1", "start": {"it_is": "a chloride ion", "its_anions": [{"atom": "Cl", "its_metals_(and_how_many_O_each_has)": "Zn at 2.32 Å (3 O), In at 2.52 Å (5 O), Zn at 2.60 Å (4 O), Zn at 2.79 Å (3 O)", "Bader_charge_e": -0.67}]}, "search": "21 relaxations at neighbouring places, 34 NEBs and 23 saddles, some of which may be the same", "hops": [{"hop": "Cl moves to another place", "its_move_Å": 2.92, "its_metals": {"kept": "Zn2", "lost": "InZn", "gained": "Zn2"}, "saddles_on_the_way": 2, "at_the_highest": "a rearrangement on the way", "film's_change": {"furthest_move": "Cl by 2.92 Å", "move_over_0.5_Å": "1 Cl, 9 O, 4 Zn and 2 In", "bonds_broken": "2 In–O and 6 Zn–O", "bonds_made": "6 In–O, 1 Ga–O and 4 Zn–O"}, "saddle": {"its_unstable_mode_moves_most": "O", "its_anions": [{"atom": "Cl", "its_metals_(and_how_many_O_each_has)": "In at 2.47 Å (5 O), Zn at 2.59 Å (3 O), Zn at 2.78 Å (3 O)", "Bader_charge_e": -0.67}], "moving_O's_metals": "Zn at 1.83 Å (3 O), Zn at 1.86 Å (3 O), Zn at 1.88 Å (5 O)", "atoms_within_3.5_Å_of_the_moving_O_xyz": "O 0.00 0.00 0.00; Zn -1.59 -0.85 0.32; Zn 0.57 1.09 -1.39; Zn 0.73 -0.48 1.66; O 1.91 -0.06 -2.14; Cl -1.47 0.05 -2.58; O 0.08 1.13 2.75; O -1.37 -1.43 2.22; In 1.52 -2.11 -1.52; Zn -0.86 2.47 1.67; O 1.06 -2.50 1.89; O 2.56 -0.15 2.14; O -0.39 -2.51 -2.31", "imaginary_wavenumber_cm⁻¹": 104}, "end": {"it_is": "a chloride ion", "its_anions": [{"atom": "Cl", "its_metals_(and_how_many_O_each_has)": "Zn at 2.32 Å (3 O), Zn at 2.43 Å (3 O), Zn at 2.53 Å (4 O), Zn at 2.74 Å (4 O)", "Bader_charge_e": -0.65}]}, "end_over_the_start_eV": {"r²SCAN": 0.38, "HSE06": 0.53, "DD-PBE0": 0.54, "HISS": 0.67, "HSE06, relaxed": 0.53}, "barrier_eV": {"r²SCAN": 0.9, "HSE06": 0.93, "DD-PBE0": 0.93, "HISS": 0.89, "HSE06, relaxed": 0.93}, "barrier's_range_across_methods": {"eV": 0.04, "percent_of_their_mean": 4}, "zero-point_change_eV": 0.02, "rates": {"100 °C": {"prefactor_THz": 4.4, "log10_of_the_rate_per_second": {"r²SCAN": 0.5, "HSE06": 0.1, "DD-PBE0": 0.1, "HISS": 0.6, "HSE06, relaxed": 0.1}, "range_in_decades": 0.5}, "250 °C": {"prefactor_THz": 5.2, "log10_of_the_rate_per_second": {"r²SCAN": 4.0, "HSE06": 3.8, "DD-PBE0": 3.8, "HISS": 4.1, "HSE06, relaxed": 3.8}, "range_in_decades": 0.4}, "400 °C": {"prefactor_THz": 5.6, "log10_of_the_rate_per_second": {"r²SCAN": 6.0, "HSE06": 5.8, "DD-PBE0": 5.8, "HISS": 6.1, "HSE06, relaxed": 5.8}, "range_in_decades": 0.3}}, "notes": ["Much of the cell rearranges on the way, so its barrier and prefactor may depend strongly on the cell's size."]}, {"hop": "Cl moves to another place", "its_move_Å": 3.32, "its_metals": {"kept": "Zn", "lost": "InZn2", "gained": "InZn"}, "saddles_on_the_way": 4, "film's_change": {"furthest_move": "Cl by 3.32 Å", "move_over_0.5_Å": "1 Cl, 4 O, 2 Zn and 1 In", "bonds_broken": "1 In–O and 4 Zn–O", "bonds_made": "5 In–O and 4 Zn–O"}, "saddle": {"its_unstable_mode_moves_most": "Cl", "its_anions": [{"atom": "Cl", "its_metals_(and_how_many_O_each_has)": "Zn at 2.25 Å (4 O), Ga at 2.42 Å (4 O), In at 2.69 Å (5 O)", "Bader_charge_e": -0.68}], "atoms_within_3.5_Å_of_the_moving_Cl_xyz": "Cl 0.00 0.00 0.00; Zn 0.07 0.67 -2.14; Ga -1.42 -0.83 1.77; O 0.13 0.10 2.63; In 2.04 -0.14 1.74; O -2.53 -1.22 0.27; O 2.91 -0.38 -0.21; Zn 2.27 1.73 -0.80; O 0.16 -1.42 -2.67; O 0.44 2.74 -1.34; O -1.81 0.56 -2.46; O 2.40 1.98 1.12; Zn -1.38 1.78 2.44; Zn -3.11 -0.17 -1.23; O 1.97 0.95 -2.66", "imaginary_wavenumber_cm⁻¹": 77}, "end": {"it_is": "a chloride ion", "its_anions": [{"atom": "Cl", "its_metals_(and_how_many_O_each_has)": "Zn at 2.27 Å (3 O), Zn at 2.52 Å (4 O), In at 2.75 Å (5 O)", "Bader_charge_e": -0.67}]}, "end_over_the_start_eV": {"r²SCAN": 1.06, "HSE06": 1.35, "DD-PBE0": 1.36, "HISS": 1.7, "HSE06, relaxed": 1.34}, "barrier_eV": {"r²SCAN": 1.39, "HSE06": 1.59, "DD-PBE0": 1.6, "HISS": 1.89, "HSE06, relaxed": 1.59}, "barrier's_range_across_methods": {"eV": 0.5, "percent_of_their_mean": 31}, "zero-point_change_eV": -0.09, "other_saddles_that_slow_it": [{"over_r²SCAN's_highest_eV": {"r²SCAN": -0.08, "HSE06": -0.04, "DD-PBE0": -0.04, "HISS": -0.04}, "imaginary_wavenumber_cm⁻¹": 68, "zero-point_change_eV": -0.09, "prefactor_THz": {"100 °C": 60.0, "250 °C": 40.0, "400 °C": 33.0}}], "rates": {"100 °C": {"prefactor_THz": 61.0, "log10_of_the_rate_per_second": {"r²SCAN": -5.1, "HSE06": -7.7, "DD-PBE0": -8.0, "HISS": -11.8, "HSE06, relaxed": -7.8}, "range_in_decades": 6.8}, "250 °C": {"prefactor_THz": 41.0, "log10_of_the_rate_per_second": {"r²SCAN": 0.1, "HSE06": -1.8, "DD-PBE0": -2.0, "HISS": -4.7, "HSE06, relaxed": -1.9}, "range_in_decades": 4.9}, "400 °C": {"prefactor_THz": 35.0, "log10_of_the_rate_per_second": {"r²SCAN": 3.0, "HSE06": 1.5, "DD-PBE0": 1.4, "HISS": -0.8, "HSE06, relaxed": 1.5}, "range_in_decades": 3.8}}, "notes": ["Its rates count the other saddle given too, while the barrier and the prefactor beside them are those of r²SCAN's highest alone. A height over it is from single points at both saddles, as the search left them, with spin tested only at a narrow gap. Relaxed HSE06 takes HSE06's."]}], "barriers_of_the_other_hops_that_were_found,_in_r²SCAN_at_the_lower_cutoff_eV": [1.84, 2.34, 3.1], "notes": ["r²SCAN's search also met a minimum 0.65 eV under the start, with the defect 5.5 Å away and 6 of the atoms moved by over 0.5 Å."]}], "note_on_the_runs": "A run of rough relaxations has up to four, with the time of all and the steps of the longest.", "run_times": ["rough r²SCAN relaxations of a search, in our DFT code, 6 runs (163 atoms): 270 to 1,672 s each on 4 vCPUs (AMD EPYC, Intel Xeon).", "rough r²SCAN bands, with their saddles and descents, in our DFT code, 34 runs (163 atoms): 215 to 4,424 s each on 4 vCPUs (AMD EPYC, AMD EPYC 9755, Intel Xeon).", "r²SCAN saddle search and single point, in our DFT code, 2 runs (163 atoms): 238 to 240 s each on 8 vCPUs (AMD EPYC, AMD EPYC 9755).", "single points in HSE06, DD-PBE0, HISS, with the search for lower states, in our DFT code, 4 runs (163 atoms): 39 to 46 s each on one H100.", "HSE06 saddle search and single point, in our DFT code, 2 runs (163 atoms): 28 to 33 s each on one H100.", "r²SCAN relaxation and single point, in our DFT code, 2 runs (163 atoms): 198 to 212 s each on 8 vCPUs (AMD EPYC, AMD EPYC 9755).", "HSE06 relaxation and single point, in our DFT code, 2 runs (163 atoms): 23 to 29 s each on one H100.", "the whole cell's rough r²SCAN force constants, by finite differences, in our DFT code, 4 runs (163 atoms): 164 to 202 s each on one H100.", "single points in r²SCAN, HSE06, DD-PBE0, HISS, with the search for lower states, in our DFT code, 2 runs (163 atoms): 40 to 65 s each on one H100."]}